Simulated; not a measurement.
{"property": "nucleation of a metal on a surface: a small cluster, flat against heaped", "metal": "Sb", "atoms": 3, "substrate": "Cu(111)", "series": ["Sb clusters on Cu(111), by the number of atoms", "Clusters of 3 atoms on Cu(111), by the metal", "Clusters of 3 Sb atoms, by the substrate"], "slab": "The slab was cut from the bulk crystal, and its lowest 32 atoms are held. Its cell has 64 atoms.", "method": "Plane-wave PAW DFT, with a dipole correction, a 3×3 k-mesh and 0.15 eV of Gaussian smearing, from which the energies are extrapolated to none. r²SCAN+rVV10 (cutoff 450 eV) chose the structures. RPBE (420 eV) and PBEsol (420 eV) relaxed those again wherever they give a value, with no wider search. Each of these has its own lattice constant. In the DFT code each final energy had a search for lower electronic states with collinear spins, which doesn't try every magnetic order. There is no spin–orbit, zero-point or thermal term, and no vibrations were calculated. The free atom is in each method's lowest state, which needn't be the real atom's.", "search": "The learned potentials PET-MAD-S v1.6.0 and PET-OMat-S v1.0.0 (with D3) relaxed 220 random, grown and altered starts, and any that split or came within 4.3 Å of its periodic image was dropped. r²SCAN+rVV10 at 450 eV on a 2×2 k-mesh shifted off Γ began to relax 8 of their low structures, and went on with 4, of which 2 had the full settings. A potential also chose some of the relaxations' steps, but every structure here ends on DFT's own forces (at most 0.06 eV/Å, or 0.08 in the other relaxed methods).", "definitions": "A cluster is heaped if an atom sits on top of others, or stands over 1.2 Å above one and clearly further from the slab, so an upright one counts. Any other is called flat, and can be tilted, puckered or even three-dimensional. Either may be a saddle. One under which a bond of the slab has parted counts apart, as reacted. Reactions, alloying and defects weren't searched for. But for their difference, the energies are of the lower of flat and heaped, and a positive binding is a gain.", "known_errors": "This method missed our own marks against measurements. In r²SCAN+rVV10, dimers' binding on metals had a median error of 47% (0.09 eV; always guessing the measured median gives 34%), too strong in 6 of 14, with the right sign in 10 of 11 changes over 0.1 eV. Lone atoms' binding, nearly all on metals, had a median error of 26% (0.53 eV; always guessing the measured median gives 15%), too strong in 21 of 26, with the right sign in 48 of 62 changes over 0.1 eV. Whether the flat cluster of six is the lower gave the observed wetting in 50 of 59 pairs, and wrongly said 'wets' in 9 and 'does not wet' in 0, while guessing that metals alone are wetted gets 50. No nitride, silica or passivated face was among these. A search of twice the effort from another seed, on 25 random pairs of this sort, ended over 0.1 eV lower for 8 of 129 structures and as much higher for 1 (by at most 1.2 eV, or 11% of that one's binding against free atoms). It found 6 forms that the first hadn't, and missed 3. With a denser mesh (and a metal one layer thicker) or a wider sheet, the binding per atom of 12 clusters of four against free atoms moved by at most 0.09 eV (2%). Heaped less flat moved by at most 0.11 eV (10% of its mean size), but for one case whose new search missed the lowest heap, by 2.0 eV.", "energies_eV": {"binding per atom, against lone adatoms": {"r²SCAN+rVV10": 0.25, "RPBE": 0.25, "PBEsol": 0.3}, "binding of the last atom, against a lone adatom": {"r²SCAN+rVV10": 0.45, "RPBE": 0.48, "PBEsol": 0.55}, "binding per atom, against free atoms": {"r²SCAN+rVV10": 3.55, "RPBE": 2.84, "PBEsol": 3.81}}, "agreement_on_the_sign": {"binding per atom, against lone adatoms": "all 3 methods agree"}, "forms_not_found": {"heaped": "The potentials' search gave no heaped structure, so DFT tried none."}, "structures_in_r²SCAN+rVV10": {"surface_cell_ang": [[10.07, 0.0], [5.04, 8.72]], "flat": {"shape": "planar", "raised_atoms": 0, "distances_between_neighbours_ang": [2.96, 2.96, 2.96], "each_atom's_nearest_in_the_slab_ang": ["Cu 2.56, Cu 2.70, Cu 2.70", "Cu 2.57, Cu 2.70, Cu 2.70", "Cu 2.56, Cu 2.70, Cu 2.70"], "heights_over_the_clean_slab's_highest_atom_but_H_ang": [2.23, 2.23, 2.23], "largest_move_of_a_slab_atom_but_H_ang": 0.09, "bader_charge_e": 0.24, "atoms'_Hirshfeld_moments_muB": [0.0, 0.0, 0.0], "moment_of_the_cell_muB": 0.0, "work_function_eV": 4.45, "binding_within_the_cluster_lifted_off_and_frozen_eV": 4.72, "binding_of_that_frozen_cluster_to_the_slab_eV": 5.94, "distance_to_its_periodic_image_ang": 7.1, "atoms_from_its_middle_ang": ["Sb 0.00 -1.71 0.00", "Sb 1.48 0.86 0.00", "Sb -1.48 0.85 0.00"], "nearest_slab_atoms_ang": ["Cu -2.55 1.48 -2.25", "Cu 0.01 -2.94 -2.25", "Cu 2.56 1.48 -2.25", "Cu 0.01 1.50 -2.16", "Cu 1.30 -0.74 -2.16", "Cu -1.29 -0.74 -2.17"]}}, "lone_adatom": {"binding_against_the_free_atom_eV": {"r²SCAN+rVV10": 3.3, "RPBE": 2.6, "PBEsol": 3.5}, "in_r²SCAN+rVV10": {"each_atom's_nearest_in_the_slab_ang": ["Cu 2.51, Cu 2.51, Cu 2.52"], "heights_over_the_clean_slab's_highest_atom_but_H_ang": [2.0], "largest_move_of_a_slab_atom_but_H_ang": 0.08, "bader_charge_e": 0.07, "atoms'_Hirshfeld_moments_muB": [0.0], "moment_of_the_cell_muB": 0.0, "work_function_eV": 4.87}}, "free_atom's_unpaired_electrons": {"r²SCAN+rVV10": 3.0, "RPBE": 3.0, "PBEsol": 3.0}, "clean_slab_in_r²SCAN+rVV10": {"work_function_eV": 4.93}, "other_runs": "Those of the lone adatom, the clean slab and the other references are in this pair's record of two atoms, and each smaller cluster's in its own.", "run_times": ["search for a cluster's structures on the learned potential PET-MAD-S v1.6.0 (67 atoms): 293 s on 8 vCPUs (Intel Xeon).", "search for a cluster's structures on the learned potential PET-OMat-S v1.0.0 (67 atoms): 204 s on 8 vCPUs (Intel Xeon).", "r²SCAN+rVV10 points of a first look at a cluster (first steps chosen on PET-MAD-S v1.6.0, corrected to them), in the DFT code, 4 runs (67 atoms): 61 to 101 s each on 8 vCPUs (AMD EPYC, AMD EPYC 9755).", "r²SCAN+rVV10 points of a first look at a cluster (first steps chosen on PET-OMat-S v1.0.0, corrected to them), in the DFT code, 4 runs (67 atoms): 76 to 161 s each on 8 vCPUs (AMD EPYC, Intel Xeon).", "r²SCAN+rVV10 points that relax a cluster, with the search for lower states (first steps chosen on PET-MAD-S v1.6.0, corrected to them), in the DFT code, 2 runs (67 atoms): 533 to 551 s each on 16 vCPUs (AMD EPYC, Intel Xeon 6975P-C).", "RPBE points that relax a cluster, with the search for lower states (first steps chosen on PET-MAD-S v1.6.0, corrected to them), in the DFT code (67 atoms): 756 s on 16 vCPUs (Intel Xeon).", "PBEsol points that relax a cluster, with the search for lower states (first steps chosen on PET-MAD-S v1.6.0, corrected to them), in the DFT code (67 atoms): 293 s on 16 vCPUs (Intel Xeon 6975P-C).", "r²SCAN+rVV10 single points of a cluster lifted off its slab, with the search for lower states, in the DFT code (3 atoms): 101 s on 8 vCPUs (AMD EPYC 9755)."]}